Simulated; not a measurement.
{"reaction": "Ni(Me-amd)2 + H → Ni(CH3NC(CH3)NCH2)(Me-amd) + H2", "what": "Abstraction in the gas: H takes H from C.", "abbreviations": {"Me-amd": "N,N'-dimethylacetamidinate, C4H9N2"}, "about": "One reaction of two uncharged molecules in the gas. The first is a precursor for atomic layer or chemical vapour deposition, a fragment of one or the product of its earlier exchanges, and the other a co-reactant, etchant, by-product or radical that it may meet. Such reactions run where doses overlap, and are only analogues of those on a surface. The reaction was listed by rule, so the same pair may react faster in another way, and its molecules may never have been made. Each is taken as a monomer, though some, such as BH3 and many of Al's, dimerise. Formulas show which atoms are joined, and no multiple bonds.", "method": {"program": "PySCF 2.15.1, in Gaussian basis sets with density fitting. Elements beyond Kr have scalar-relativistic core potentials, and lighter ones no relativity.", "search": "The learned potential OrbMol-v2 searched each molecule's shapes, conformers and spins. It sought the path from random guesses with the bonds half made, and by drawing the free molecules together, and followed each saddle down on both sides. Isomers of one complex are taken to interconvert freely.", "structures": "The lowest few forms of each molecule and the lowest path's saddles were relaxed in ωB97X-D3(BJ), in def2-TZVP with def2-SVP on C and H. So were that path's intermediates, and the reactants' complex and the deepest one where the potential binds them by over 34 kJ/mol, in one whole spin. That functional also gave the harmonic vibrations (by finite differences), the dipoles, the Mayer bond orders and the Hirshfeld charges, whose free atoms are spherical, spin-restricted Hartree–Fock ones.", "energies": "Single points on those structures in def2-TZVPD, with no counterpoise correction. ωB97M-V is the main method, and each molecule has the spin that is lowest in it. Open shells are unrestricted, and so is a singlet saddle, pair's complex or molecule with a partly filled d shell, where ωB97X-D3(BJ) finds that lower. Those states were tested for stability only in that functional, from which the others start. The d⁰ molecules of Cr, Ru and Os were tested too, unless a doubt says otherwise, but are taken as open shells only where all four functionals prefer that by 8 kJ/mol or more, since exact exchange favours it. Other singlet molecules are restricted and untested. r²SCAN has no exact exchange, and usually puts barriers too low. Spin–orbit coupling is left out, but for the levels of free O, OH and halogen atoms, which are from separate first-order PBE0 runs in our DFT code.", "thermal_terms": "Ideal gases at 1 bar, of rigid rotors with unscaled harmonic vibrations, each in one conformer. The entropy of modes under about 100 cm⁻¹ is damped by Grimme's formula. All the methods share these terms.", "rates": "Transition-state theory from the free reactants over each saddle, with Eckart's tunnelling. That is in series with their meeting, as hard spheres 5 Å across, and with the products' parting, by detailed balance with such a meeting (or for a single product, with its falling apart at kT/h). They're forward rates, in the limit of high pressure, with any complex in a steady state. An error of 10 kJ/mol changes one eightfold at 300 °C. The shared entropies' error can be tenfold too, and isn't in the spread."}, "known_errors": ["Against measurements on small molecules, ωB97M-V missed three of our five marks. Its reaction enthalpies are off by 7 kJ/mol on average (8%) in 27 cases with no transition metal, which passed, and by 20 (24%) in 14 with one, which missed. Its 16 rates of abstraction are off threefold on average, which passed. Its 12 other rates are off twentyfold, and their changes between like cases by 106%, which missed. The worst are its only two of transition metals: Ti(NMe2)4 with NH3 is ten million times too slow, for no known reason, and Fe(CO)4 with H2, which changes spin, 20,000 times too fast. Its 20 activation energies are off by 7 kJ/mol (42%), which missed. In that order CCSD(T), which lacks that Ti case, is off by 6%, 16%, elevenfold, eightfold and 21%. Four more cases have no calculated rate. Nearly all the rates are of silanes and germanes, and none is of Mo, W, Ru, Rh or Ir, nor of an exchange between centres, a silylation, an addition to an oxo or a transfer of O.", "In 47 random cases with a rate, most of them small, a separate search from other random starts gave one over ten times higher in 1 (2%), by 300,000 times, and over ten times lower in 2.", "DFT refines only the potential's lowest saddle for a stage, unless that fails. "], "molecules": {"Ni(Me-amd)2": {"spin": "singlet", "other_spins_over_it_kJ_mol": {"triplet": {"ωB97M-V": 24.0, "PW6B95-D3(BJ)": 24.0, "PBE0-D3(BJ)": 18.0, "r²SCAN-D4": 35.5}}, "reacting_bonds": ["C–H 1.11 Å, order 0.95"], "charges_e": ["Ni +0.18", "C -0.07"], "dipole_D": 0.03, "symmetry_number": 2}, "H": {"spin": "doublet", "dipole_D": 0.0, "symmetry_number": 1}, "Ni(CH3NC(CH3)NCH2)(Me-amd)": {"spin": "doublet", "other_spins_over_it_kJ_mol": {"quartet": {"ωB97M-V": 36.3, "PW6B95-D3(BJ)": 34.2, "PBE0-D3(BJ)": 23.5, "r²SCAN-D4": 43.7}}, "charges_e": ["Ni +0.20"], "dipole_D": 2.96, "symmetry_number": 1}, "H2": {"spin": "singlet", "reacting_bonds": ["H–H 0.76 Å, order 1.00"], "dipole_D": 0.0, "symmetry_number": 2}}, "reaction_enthalpy_at_298_K_kJ_mol": {"ωB97M-V": -89.2, "PW6B95-D3(BJ)": -94.0, "PBE0-D3(BJ)": -80.8, "r²SCAN-D4": -96.5, "range": "15.7 kJ/mol, 17% of their mean size", "signs": "agree"}, "of_which_zero_point_kJ_mol": -7.8, "reaction_entropy_at_298_K_J_mol_K": 30.8, "ωB97M-V_reaction_free_energy_at_1_bar_kJ_mol": {"100 °C": -101.0, "200 °C": -104.6, "300 °C": -108.4, "400 °C": -112.2}, "paths": [{"whole_spin": "doublet", "tries": 212, "path": "The lowest found. A lower one may exist.", "stages": [{"imaginary_mode_cm-1": "899i", "enthalpy_over_the_free_reactants_at_298_K_kJ_mol": {"ωB97M-V": -2.4, "PW6B95-D3(BJ)": -16.6, "PBE0-D3(BJ)": -21.0, "r²SCAN-D4": -58.1, "range": "55.7 kJ/mol, 227% of their mean size", "signs": "agree"}, "of_which_zero_point_kJ_mol": 4.3, "entropy_at_298_K_J_mol_K": -108.9, "parting": ["C–H 1.64 Å, order 0.29"], "forming": ["H–H 0.94 Å, order 0.53"], "other_bonds_between_the_two": ["Ni–H 1.54 Å, order 0.48"], "charge_on_the_first_reactants_atoms_e": -0.02, "spin_on_them": 0.98, "structure_Å": "Ni 0.00 0.00 0.00; C 1.72 -2.63 -0.69; H 0.79 -3.22 -0.70; H 2.30 -2.95 0.20; H 2.30 -2.91 -1.59; N 1.38 -1.23 -0.67; C 2.28 -0.25 -0.70; C 3.77 -0.45 -0.84; H 4.20 0.32 -1.50; H 4.25 -0.36 0.14; H 4.01 -1.44 -1.25; N 1.72 0.93 -0.52; C 2.47 2.14 -0.32; H 3.05 2.44 -1.22; H 1.78 2.96 -0.10; H 3.19 2.08 0.52; C -0.86 0.01 2.51; H 0.14 0.45 2.35; H -0.91 -0.82 3.22; H -0.92 -0.87 1.12; N -1.95 0.75 2.35; C -1.98 1.64 1.34; C -3.08 2.67 1.39; H -2.65 3.69 1.41; H -3.69 2.51 2.28; H -3.72 2.61 0.50; N -1.14 1.56 0.34; C -1.26 2.49 -0.78; H -0.39 2.35 -1.44; H -1.28 3.54 -0.44; H -2.17 2.30 -1.37; H -1.08 -1.08 0.22"}], "lowest_complexes_found": [{"what": "the reactants' complex", "enthalpy_over_the_free_reactants_at_298_K_kJ_mol": {"ωB97M-V": -104.9, "PW6B95-D3(BJ)": -101.3, "PBE0-D3(BJ)": -106.6, "r²SCAN-D4": -135.3, "range": "34.0 kJ/mol, 30% of their mean size", "signs": "agree"}, "entropy_at_298_K_J_mol_K": -90.2, "parting": ["C–H 1.10 Å, order 0.97"], "forming": ["H–H 2.94 Å, order 0.00"], "other_bonds_between_the_two": ["Ni–H 1.44 Å, order 0.91"], "charge_on_the_first_reactants_atoms_e": 0.05, "spin_on_them": 1.05}]}], "rates": {"°C": [100, 200, 300, 400], "log10_rate_constant_cm3_per_molecule_and_s": {"ωB97M-V": [-11.5, -11.4, -11.3, -11.2], "PW6B95-D3(BJ)": [-9.7, -9.9, -10.1, -10.1], "PBE0-D3(BJ)": [-9.2, -9.5, -9.7, -9.8], "r²SCAN-D4": [-8.7, -8.6, -8.6, -8.5], "range": [2.8, 2.8, 2.7, 2.7]}, "ωB97M-V_log10_chance_per_collision": [-2.9, -2.8, -2.7, -2.7], "ωB97M-V_limited_at_300_°C_by": "a saddle", "ωB97M-V_tunnelling_factor_at_the_highest_saddle": [1.4, 1.2, 1.2, 1.1]}, "doubts": ["Some of these results are doubtful; see the notes after them."], "notes_on_the_results": {"doubts": ["Ni(CH3NC(CH3)NCH2)(Me-amd) mixes spins (⟨S²⟩ is 0.88 in ωB97M-V, for 0.75), so one determinant describes it poorly, and nothing was projected out.", "The doublet saddle mixes spins (⟨S²⟩ is 0.85 in ωB97M-V, for 0.75), so one determinant describes it poorly, and nothing was projected out."]}, "run_times": ["search over shapes, conformers and spins, with the learned potential OrbMol-v2, 2 runs (30 to 31 atoms): 242 to 342 s each on 16 vCPUs (AMD EPYC).", "ωB97X-D3(BJ) relaxations and vibrations, and single points in four functionals, in PySCF, 2 runs (30 to 31 atoms): 16,177 to 18,998 s each on 16 vCPUs (AMD EPYC).", "ωB97X-D3(BJ) relaxations and vibrations, and single points in four functionals, in PySCF, 2 runs (1 to 2 atoms): 3 to 8 s each on 4 vCPUs (AMD EPYC).", "search over shapes, conformers and spins, with the learned potential OrbMol-v2 (2 atoms): 12 s on 4 vCPUs (Intel Xeon).", "search for a reaction's path, with the learned potential OrbMol-v2, 2 runs (32 atoms): 1,201 to 1,242 s each on 16 vCPUs (AMD EPYC, Intel Xeon).", "ωB97X-D3(BJ) saddle search and vibrations, and single points in four functionals, in PySCF (32 atoms): 7,906 s on 16 vCPUs (AMD EPYC).", "ωB97X-D3(BJ) relaxation of a complex, its vibrations, and single points in four functionals, in PySCF (32 atoms): 11,690 s on 16 vCPUs (Intel Xeon)."]}